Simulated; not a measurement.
{"property": "structure and energy of a dislocation's core", "host": "GaAs", "host_structure": "zinc-blende", "dislocation": "perfect 60° dislocation", "burgers_vector": "1/2⟨110⟩, 4.01 Å long", "line": "⟨110⟩", "glide_plane": "{111}", "form": "first core: shuffle set, reconstructed, split or spread over 6 Å; second core: another bonding, which relaxed from the start 'shuffle set, reconstructed'", "series": "The perfect 60° dislocation by host and by form, and the dislocations of GaAs.", "cell": "A periodic cell of 288 atoms, 8.0 Å long along the line, has two straight dislocations of opposite sign. Each lies 19 Å from the nearest other, and the cell was strained to cancel its mean stress, except along the line. They were begun undissociated, and the cell is too small for widely split partials. The two cores are chemically unlike, and can carry opposite charges, which shifts each one's electrostatic potential.", "method": "Plane-wave PAW DFT, at 0 K, with no vibrations or spin–orbit coupling. Every run has a cutoff of 330 eV (the middle of its fade, and below the program's default for many elements), with the DFT code's larger frozen core for As, and Gaussian smearing of 0.01 eV. r²SCAN relaxed the structures, at its own lattice. The values in HSE06 and a dielectric-dependent r²SCAN hybrid (8.6% exact exchange, which is 1/ε∞ in r²SCAN) are single points on those. Each supercell's energy follows the DFT code's search for lower electronic states, magnetic ones included. Forces are under 0.005 eV/Å on a 1×1×2 k-mesh that is shifted by a quarter step. The final energies and bands are on Γ-centred meshes, of 1×1×6 in r²SCAN, and 1×1×4 in HSE06 and the dielectric-dependent r²SCAN hybrid.", "search": "Classical potentials, fitted to other crystals of this sort or to this one, relaxed 9527 starts from elasticity, some after heating. DFT relaxed 4 of their low or well-known forms. The learned potential PET-MAD then relaxed 320 random leaps from the lowest, and DFT relaxed 2 of its other forms. Only neutral, stoichiometric cells of this period were tried.", "definition": "Energies are for each Å of one dislocation, as the mean of the two. The excess is over the same atoms in the perfect crystal, and depends on this cell. The core's energy is that less the array's anisotropic elastic energy, such that a lone dipole of width d along x has 2 E_core + 2 K ln(d/b). So it depends on the choice of b as the core's radius. The excess volume is the cell's over the crystal's for the same atoms, at the crystal's length along the line. Forms are compared by the core's energy, with r²SCAN's elastic energies in every method.", "known_errors": "This kind of calculation missed its check against measurements. Only 4 of 11 HSE06 level depths were within a factor of 1.5 (median error 61%), and those of partials in CdTe, ZnSe and GaN, which charge each other in these cells, were 680–850% too deep. r²SCAN matched 9 of 11 imaged forms, no better than guessing, missing AlN's edge and GaN's mixed core. Two spacings in CdTe were 1% and 11% too wide. Energies and bond lengths are unchecked. For the lowest forms of 12 partials and Lomer dislocations, a cell with 1.8 times the atoms changed the core's energy by 0.005 eV/Å (2%) on average, and the array's HSE06 gap by 0.05 eV (5%). Split and metallic cores can change several times as much. In 19 random cases, twice as many leaps from another seed found a lower form twice, by up to 0.015 eV/Å (4%), and once missed the first search's, by 0.07 eV/Å (12%). In 58 tests of r²SCAN, PBEsol and RPBE on small cells, these settings gave forces within 0.5% of those at 600 eV with the default cores.", "doubts": ["Some of these results are doubtful; see the notes after them."], "excess_energy_eV_per_ang": {"r²SCAN": 1.104, "HSE06": 1.139, "dielectric-dependent r²SCAN hybrid": 1.159}, "agreement": "They span 0.055 eV/Å, or 5% of their mean size.", "in_r²SCAN": {"core_energy_eV_per_ang": 0.445, "elastic_energy_eV_per_ang": 0.658, "prefactor_K_eV_per_ang": 0.461, "excess_volume_ang3_per_ang": 1.2, "crystal": {"lattice_ang": {"a": 5.669}, "stiffness_GPa": {"C11": 117, "C12": 50, "C44": 60}}}, "forms": {"energy_over_r²SCAN's_lowest_form_eV_per_ang": {"glide set, with a 5/7 ring and a single period (rings as seen along the line)": {"r²SCAN": 0.0, "HSE06": 0.0, "dielectric-dependent r²SCAN hybrid": 0.0}, "Ga core: glide set, with a 5/7 ring and a single period; As core: glide set, with a 5/7 ring and its core atoms paired along the line (rings as seen along the line)": {"r²SCAN": 0.024, "HSE06": 0.023, "dielectric-dependent r²SCAN hybrid": 0.026}, "first core: shuffle set, reconstructed, split or spread over 6 Å; second core: another bonding, which relaxed from the start 'shuffle set, reconstructed'": {"r²SCAN": 0.144, "HSE06": 0.174, "dielectric-dependent r²SCAN hybrid": 0.168}}, "agreement": "No method puts another form more than 0.005 eV/Å below r²SCAN's lowest.", "starts_that_gave_no_form_of_their_own": {"shuffle set, with a fivefold column": "The two dislocations glided towards each other."}}, "Kohn_Sham_levels": {"about": "In eV above the perfect crystal's valence edge, as the potential at the atoms farthest from the cores places it, and at the mesh's k-points. They include the shifts from the array's strain. Where has_gap is false, bands overlap or are partly filled. bands has up to four filled and four empty ones that reach into the gap (in a magnetic cell each is one spin's), each as its lowest and highest level, its filling, and at its end nearest mid-gap its shares within 2.3 bonds of the first core and the second core (where an even spread gives 0.11).", "r²SCAN": {"crystal's_gap": 0.96, "highest_filled_level": 0.16, "lowest_empty_level": 0.19, "has_gap": false, "sum_of_the_moments'_sizes_muB": 0.4}, "HSE06": {"crystal's_gap": 1.36, "highest_filled_level": 0.24, "lowest_empty_level": 0.34, "has_gap": true, "sum_of_the_moments'_sizes_muB": 1.44, "bands": [[0.03, 0.09, 1.0, 0.1, 0.19], [0.03, 0.09, 1.0, 0.1, 0.19], [0.14, 0.24, 1.0, 0.07, 0.34], [0.14, 0.24, 1.0, 0.07, 0.34], [0.34, 0.5, 0.0, 0.0, 0.8], [0.34, 0.5, 0.0, 0.0, 0.8], [0.48, 0.59, 0.0, 0.8, 0.0], [0.49, 0.59, 0.0, 0.8, 0.0]]}, "dielectric-dependent r²SCAN hybrid": {"crystal's_gap": 1.37, "highest_filled_level": 0.22, "lowest_empty_level": 0.38, "has_gap": true, "sum_of_the_moments'_sizes_muB": 1.38}}, "structure_in_r²SCAN": {"about": "z is along the line, and y normal to {111}. The atoms nearest to a core are given as element, x, y and z in Å from its middle, and Löwdin charge in e (less the cell's mean). Atoms count as bonded within 1.2 times the crystal's bond, and like ones that share no unlike neighbour within 1.22 times their covalent radii's sum and 1.4 bonds (1.5 if both lack a neighbour).", "cell_ang": [[18.98, -19.61, -0.92], [22.85, 19.61, 0.72], [0.0, 0.0, 8.02]], "first core": {"period_ang": 4.01, "in_8.02_ang_of_line": {"rings_of_3_4_5_or_7_atoms": {"5": 10, "7": 4}, "atoms_without_their_four_usual_neighbours": {"As bonded to 1 As and 3 Ga": 4, "Ga bonded to 3 As and 1 Ga": 2, "Ga bonded to 4 As and 1 Ga": 2}}, "shortest_and_longest_bonds_ang": {"Ga–As": [2.39, 2.86], "As–As": [2.44, 2.44], "Ga–Ga": [2.55, 2.55]}, "least_and_greatest_bond_angle_deg": [79, 158], "least_and_greatest_Voronoi_volume_percent_over_the_crystal's": [-6.7, 12.1], "electron's_potential_energy_around_it_over_the_far_atoms'_eV": 0.03, "atoms": ["As -0.07 -0.82 6.37 0.01", "As -0.07 -0.82 2.36 0.01", "Ga -0.57 0.83 4.26 -0.02", "Ga -0.57 0.83 0.25 -0.02", "Ga 1.71 1.67 1.01 0.02", "Ga 1.72 1.66 5.01 0.02", "Ga 2.24 -1.56 2.81 0.06", "Ga 2.24 -1.56 6.82 0.06", "As 2.82 0.80 3.00 -0.05", "As 2.82 0.79 7.01 -0.05", "As -3.02 0.52 0.25 -0.06", "As -3.02 0.52 4.26 -0.06", "As -1.69 -2.64 6.43 0.00", "As -1.69 -2.64 2.42 0.00", "Ga -2.96 -1.92 4.40 0.06", "Ga -2.96 -1.92 0.39 0.06", "As -1.19 3.53 7.51 -0.09", "As -1.19 3.53 3.50 -0.09", "As 3.10 -2.67 4.81 -0.07", "As 3.10 -2.67 0.81 -0.07", "Ga -4.23 1.33 6.21 0.08", "Ga -4.23 1.33 2.20 0.08", "As 2.04 4.03 5.30 -0.07", "As 2.04 4.03 1.29 -0.07"]}, "second core": {"period_ang": 4.01, "in_8.02_ang_of_line": {"rings_of_3_4_5_or_7_atoms": {"5": 4}, "atoms_without_their_four_usual_neighbours": {"As bonded to 3 Ga": 2, "Ga bonded to 3 As and 1 Ga": 4}}, "shortest_and_longest_bonds_ang": {"Ga–As": [2.38, 2.65], "Ga–Ga": [2.68, 2.68]}, "least_and_greatest_bond_angle_deg": [88, 148], "least_and_greatest_Voronoi_volume_percent_over_the_crystal's": [-6.3, 14.5], "electron's_potential_energy_around_it_over_the_far_atoms'_eV": 0.12, "atoms": ["As -1.25 -0.11 0.88 -0.12", "As -1.25 -0.12 4.89 -0.12", "Ga 1.06 -2.00 6.25 0.01", "Ga 1.06 -2.00 2.24 0.01", "Ga 2.31 0.36 1.97 0.04", "Ga 2.31 0.36 5.98 0.04", "Ga -2.27 0.80 2.90 0.07", "Ga -2.28 0.80 6.91 0.07", "Ga -2.12 -2.37 0.66 0.06", "Ga -2.12 -2.37 4.67 0.06", "As -1.07 -3.21 2.64 -0.06", "As -1.07 -3.21 6.65 -0.06", "As 1.90 2.95 1.55 -0.07", "As 1.90 2.95 5.56 -0.07", "As 2.00 -3.14 0.26 -0.04", "As 2.00 -3.14 4.27 -0.04", "As -1.83 3.26 3.14 -0.08", "As -1.83 3.26 7.15 -0.08", "As 3.75 0.02 8.00 -0.07", "As 3.75 0.02 3.99 -0.07", "Ga 0.65 3.87 7.46 0.10", "Ga 0.65 3.87 3.46 0.10"]}}, "notes_on_the_results": {"doubts": ["In r²SCAN this cell has little or no gap, so its energy and structure may depend on the few k-points along the line, and a hybrid's gap or moments there can be false.", "A core is split or spread over 6 Å, so its parts lie nearer to the other dislocation than its middle does, and its energy depends on this cell more than a compact one's."]}, "run_times": ["r²SCAN relaxations of a clean dipole's atoms and cell, in the DFT code, 5 runs (288 atoms): 1,069 to 1,761 s each on 16 vCPUs (AMD EPYC).", "r²SCAN single point of a clean dipole, with a search for lower electronic states, in the DFT code (288 atoms): 104 s on one H200.", "HSE06 single point of a clean dipole, with a search for lower electronic states, in the DFT code (288 atoms): 168 s on one H200.", "dielectric-dependent r²SCAN hybrid single point of a clean dipole, with a search for lower electronic states, in the DFT code (288 atoms): 249 s on one H200.", "a search for other forms of the cores, with the learned potential PET-MAD, 2 runs (288 atoms): 385 to 709 s each on 16 vCPUs (AMD EPYC, Intel Xeon).", "r²SCAN single point of the perfect supercell, with a search for lower electronic states, in the DFT code (288 atoms): 23 s on one H200.", "HSE06 single point of the perfect supercell, with a search for lower electronic states, in the DFT code (288 atoms): 30 s on one H200.", "dielectric-dependent r²SCAN hybrid single point of the perfect supercell, with a search for lower electronic states, in the DFT code (288 atoms): 36 s on one H200."]}